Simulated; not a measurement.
{"formula": "YP2O7", "space_group": "Pa-3", "property": "orbital make-up of the electronic states", "method": {"name": "r²SCAN, with Löwdin's projections of the states", "program": "our DFT code", "known_error": "In our tests on 61 crystals, our DFT code and VASP agreed within 0.05 eV on a centre and 1 point on a share nine times in ten, but another choice of orbitals often changes a share by 10 to 60% of itself, and typically moves a centre by 0.1 eV, or by 0.3 for an early metal's d and 0.7 for a metal's p."}, "notes": ["Our DFT code projects the states on free atoms' orbitals, made orthogonal by Löwdin's method, and our own script averages over energy, so counts and shares are approximate.", "A shell's centre is the mean energy of the middle 80% of its filled states, over all its element's atoms, and its marks are the means around their 10% and 90% points. Its count includes its share of the bonds, so a formally empty shell has one too.", "What a shell has below the lowest energy that is counted, as in the 2s bands of N, O and F, is left out, so its count can be short.", "Energies are from the Fermi level, and states are counted down to −12 eV. A shell may have gaps between its marks, so its centre is a mean and needn't be a level. Weight in a distant band can pull a mark far out, and the centre too.", "Densities of states are of both spins, and are converged to about 5%, except beside narrow peaks and in dips. Those at the Fermi level are averaged over about 0.1 eV, so beside a steep edge they take in its tail.", "The rest of the states lies in shells that aren't named, such as most elements' outer s, or in no orbital, as between the atoms. Most metals' empty p shells aren't projected on, so their neighbours' counts and shares take in part of that weight.", "The d shell of Y is wide enough to take in part of the neighbours' states, so its weight in the filled states and at the Fermi level can be too high.", "The remaining notes are on the crystal's structure and ground state.", "r²SCAN can give a metal moments that are too large, or that the real one lacks, and can choose the wrong order."], "caution": "The crystal's structure or ground state is in some doubt; see the notes after the results.", "structure": {"cell": {"a": 8.832}, "sites": [["Y", "4a", 0, 0, 0], ["P", "8c", 0.3971, 0.3971, 0.3971], ["O", "4b", 0.5, 0.5, 0.5], ["O", "24d", 0.0579, 0.7348, 0.4269]], "relaxed_in": "r²SCAN", "starting_structure": "a guess, made by putting other elements into another crystal's structure, and relaxing or resizing it with learned potentials"}, "values": {"filled_shells": {"Y 4d": {"electrons_per_atom": 1.1, "centre_eV": -3.6, "lower_mark_eV": -6.6, "upper_mark_eV": -1.0}, "P 3p": {"electrons_per_atom": 1.0, "centre_eV": -5.13, "lower_mark_eV": -9.5, "upper_mark_eV": -2.3}, "O 2p": {"electrons_per_atom": 4.9, "centre_eV": -2.71, "lower_mark_eV": -6.3, "upper_mark_eV": -0.5}}, "states_at_the_fermi_level_per_eV_per_atom": 0.56, "mean_states_per_eV_per_atom_in_ranges_from_the_fermi_level": {"−1.5 to 0 eV": 0.69, "−0.3 to 0 eV": 0.33, "0 to 0.3 eV": 0.32, "0 to 1.5 eV": 0.065}, "shares_at_the_fermi_level_percent": {"O 2p": 98, "Y 4d": 1, "the rest": 1}, "states_at_the_fermi_level_per_eV_per_atom_of_its_element": {"Y 4d": 0.059, "P 3p": 0.004, "O 2p": 0.79}}, "ground_state": {"method": "r²SCAN", "program": "our DFT code", "energy_above_hull_meV_per_atom": 157, "magnetic_order": "ferromagnetic", "kind_of_order_is_decided_in_this_method": false}, "notes_on_the_results": {"notes": ["Within 1.5 eV of the Fermi level the density of states, per eV and atom and averaged over about 0.1 eV, is highest (1.41) at −0.50 eV. It stays above half of that from −0.68 to −0.33 eV. Within 1.5 eV of the Fermi level it is lowest (0.000) at the upper end of that range.", "The remaining notes are on the crystal's structure and ground state.", "The magnetic order is undecided, since a rougher run with opposed spins, which are slight within the atomic spheres, ended near or below parallel spins and wasn't followed up.", "The ground state's Fermi level lies about 0.1 eV below a gap of about 6.2 eV, with 4 holes between them for every 40 atoms. The crystal's carriers and moments are those of holes in its anions' p bands. A functional without exact exchange spreads such holes too far, and so can a hybrid on the same symmetric structure. A real crystal would probably trap them, on single anions or in bonds between two, and not be a magnetic metal."]}, "run_times": {"this_property": ["Our DFT code, r²SCAN single point with density of states (40 atoms, 4×4×4 k-mesh, 8×8×8 k-mesh for the density of states, spin-polarised): 1.7 min on 16 vCPUs (AMD EPYC)."]}}